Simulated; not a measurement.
{"formula": "Mg3Ag7Ga2", "space_group": "I4/mmm", "property": "Bader charges", "method": {"name": "r²SCAN, with Bader's analysis of the density", "program": "our DFT code", "known_error": "In our tests on over 100 crystals, our DFT code's and VASP's mean charges of an element differed by 0.01 e in the median, and by about 0.3 e at most, in perchlorates, where our DFT code's match a calculation with all the electrons."}, "notes": ["Sites are numbered by element in the order of the structure's list, and are given only where an element's atoms differ by 0.05 e or more.", "A Bader charge is not an oxidation state: in a salt it's usually smaller, and in an alloy it also counts how the atoms share the space.", "Our own script averages the atoms' charges, and gives any maximum of the density on a bond between two like atoms of a non-metal or metalloid to those atoms.", "Electrons between the atoms, as in an electride, count as an atom's unless the density has a maximum there."], "caution": "The crystal's structure or ground state is in some doubt; see the notes after the results.", "values": {"mean_charges_e": {"Mg": 1.59, "Ag": -0.64, "Ga": -0.14}, "charges_of_unlike_sites_e": {"Ag1": -0.39, "Ag2": -0.73, "Ag3": -0.66}, "mean_basin_volumes_Å3": {"Mg": 6.0, "Ag": 21.7, "Ga": 18.0}}, "structure": {"cell": {"a": 4.347, "c": 21.812}, "sites": [["Mg", "2a", 0, 0, 0], ["Mg", "4e", 0, 0, 0.3328], ["Ag", "2b", 0, 0, 0.5], ["Ag", "4d", 0, 0.5, 0.25], ["Ag", "8g", 0, 0.5, 0.0862], ["Ga", "4e", 0, 0, 0.1684]], "relaxed_in": "r²SCAN", "starting_structure": "a guess, made by putting other elements into another crystal's structure, and relaxing or resizing it with learned potentials"}, "ground_state": {"method": "r²SCAN", "program": "our DFT code", "energy_above_hull_meV_per_atom": 8, "magnetic_order": "none"}, "notes_on_the_results": {"notes": ["The remaining notes are on the crystal's structure and ground state.", "Learned potentials relaxed some other structures of this formula and put them higher, and DFT didn't calculate them, so one may still be lower."]}, "run_times": {"this_property": ["Our DFT code, r²SCAN single point with Bader charges (12 atoms, 512 k-points): 36 s on 4 vCPUs (Intel Xeon)."]}}